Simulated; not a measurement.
{"subject": "a clean grain boundary", "material": "RhAl (CsCl type)", "boundary": "Σ3 (441)/(225)[1-10] asymmetric tilt boundary", "method": "Plane-wave PAW DFT in our DFT code, at 0 K, without vibrations or spin–orbit coupling. The cell is a periodic bicrystal of 98 atoms, with two equivalent boundaries about 13 Å apart. r²SCAN relaxed its atoms (to 0.01 eV/Å, from a shaken start in place of the program's test for saddles) and its third vector, with the other two held at r²SCAN's bulk lattice. The boundary's energy is the bicrystal's excess over the perfect crystal, on the same k-points in the plane. The work of separation is the energy to part one boundary into two faces in the same repeat, so it has no plastic work and no larger reconstruction. The faces are as the cut leaves them, and may keep part of the boundary. r²SCAN relaxed the faces on a coarser mesh, and their energy is on the bicrystal's. The values in PBEsol and RPBE are single points on r²SCAN's structures, scaled evenly to each method's own bulk volume. The bicrystal's mesh has 66 k-points, a Gaussian smearing of 0.15 eV is extrapolated to none, and the smooth cutoff's middle is 450 eV in r²SCAN, 450 eV in PBEsol and 450 eV in RPBE. The search for lower electronic states was on for these energies.", "search": "Potentials only proposed the structures. 960 trials, many with annealing, varied the grains' slide and the boundary's number of atoms, in repeats of up to 2 coincidence cells, at the crystal's own composition. Most ran on the learned potential NEP89, and the learned potential PET-MAD ranked the best. The first two searches, which were independent, ended on the same energy. r²SCAN relaxed 4 candidates, and this is the lowest that ended soundly, or the simplest within 0.003 J/m² plus 0.7% of it. The cut is the weakest that the potential found among 79 flat and wavy ones.", "lab_check": "Our energies of conducting compounds' boundaries have no lab check, as we found no usable measurement.", "our_tests": "These are of samples from all our crystals. Of 62 boundaries searched again, about three times as long and from other seeds, 4 fell by 3 to 5% in energy and no other by over 1%. In 30, grains 1.7 times as thick changed the energy by 1.3% on average (at most 6.5%), and the excess volume by 0.03 Å (10% of its mean). Relaxing 13 again, with no symmetry and the program's own tolerances and test for saddles, left 12 within 0.5%, while one grain of the other transformed. On six, VASP's r²SCAN was within 3% of our DFT code's in the work of separation, and in the energy within 4%, or 0.003 J/m² for a twin of 0.02.", "doubts": ["Its work of separation is an upper bound, as a larger repeat or a further search may find a weaker cut."], "geometry": {"disorientation_deg": 60.0, "lower_grain's_directions": {"x": "[1-10]", "y": "[11-8]"}, "r²SCAN_lattice_constants_A": [2.979, 2.979, 2.979], "in_series": ["the misorientation of the (111) twin, on other planes through [1-10], at 25.2° (the plane's inclination to (111))"]}, "boundary_energy_J_m2": {"r²SCAN": 1.552, "PBEsol": 1.545, "RPBE": 1.334}, "work_of_separation_J_m2": {"r²SCAN": 3.06, "PBEsol": 3.23, "RPBE": 2.46}, "agreement": "The methods agree on the sign of the boundary's energy, and span 14% of r²SCAN's value. The methods agree on the sign of the work of separation, and span 25% of r²SCAN's value.", "r²SCAN_form": {"about": "A bond joins unlike atoms within 3.22 Å, so any between like atoms go uncounted. An atom is disturbed if its nearest shells, of twelve or more atoms, lie, as a root mean square, over a tenth of the shortest bond from their places in either grain. A hole's radius is the distance from its middle to the nearest nucleus. Counts are for one boundary.", "excess_volume_A3_per_A2": 0.42, "repeat_in_coincidence_cells": 1, "repeat's_area_A2": 51.0, "the_boundary's_plane_is": "no mirror or glide plane", "disturbed_atoms_per_nm2": 37.3, "net_bonds_missing_per_nm2": 19.6, "bonds_cut_in_separation_per_nm2": 17.7, "shortest_distances_A": {"bicrystal": {"Al–Al": 2.39, "Al–Rh": 2.37, "Rh–Rh": 2.84}, "bulk": {"Al–Al": 2.98, "Al–Rh": 2.58, "Rh–Rh": 2.98}}, "roomiest_hole's_radius_A": {"bicrystal": 2.16, "bulk": 1.67}}, "r²SCAN_sites": {"about": "The 12 most disturbed of the boundary's unlike sites, and then the bulk's.", "columns": ["element", "height_over_the_boundary_A", "in_each_repeat", "bonds", "shortest_bond_A", "mean_bond_A", "voronoi_volume_A3"], "rows": [["Rh", -0.23, 1, 7, 2.48, 2.58, 14.4], ["Al", 0.46, 1, 6, 2.5, 2.54, 14.4], ["Rh", 1.19, 1, 7, 2.5, 2.57, 14.2], ["Al", 1.26, 1, 7, 2.37, 2.54, 12.7], ["Al", -0.83, 1, 7, 2.37, 2.53, 12.5], ["Al", -1.66, 1, 9, 2.48, 2.77, 15.8], ["Rh", -1.81, 1, 7, 2.52, 2.55, 13.7], ["Al", -1.04, 1, 7, 2.54, 2.58, 14.0], ["Al", 1.36, 1, 5, 2.56, 2.61, 16.1], ["Rh", -1.34, 1, 7, 2.5, 2.55, 14.5], ["Rh", 0.7, 1, 7, 2.49, 2.71, 15.6], ["Al", 2.28, 1, 7, 2.5, 2.61, 15.2], ["Rh", "bulk", null, 8, 2.58, 2.58, 13.2], ["Al", "bulk", null, 8, 2.58, 2.58, 13.2]]}, "r²SCAN_other_forms": [{"repeat_in_coincidence_cells": 2, "boundary_energy_J_m2": 1.646, "excess_volume_A3_per_A2": 0.44}, {"repeat_in_coincidence_cells": 1, "boundary_energy_J_m2": 1.649, "excess_volume_A3_per_A2": 0.49}], "r²SCAN_structure": {"about": "The relaxed bicrystal, in Cartesian Å. One boundary lies at z = 13.13, and the other at about 1.", "cell": [[4.212, 0.0, 0.0], [2.106, 12.099, 0.0], [-2.106, -0.522, 26.25]], "atoms": ["Rh 2.11 4.94 0.04", "Rh 2.11 10.03 0.53", "Al 4.21 0.45 0.77", "Rh 4.21 7.92 1.46", "Al 2.11 6.44 2.07", "Rh 4.21 5.05 2.09", "Al 2.11 3.63 2.28", "Rh 4.21 2.18 2.57", "Al 2.11 0.71 2.67", "Al 4.21 9.93 2.89", "Rh 2.11 11.36 3.04", "Rh 2.11 8.47 3.54", "Al 4.21 6.97 3.82", "Rh 2.11 5.44 4.21", "Al 4.21 4.00 4.36", "Rh 2.11 2.55 4.64", "Al 0.00 1.08 4.82", "Rh 4.21 11.73 5.10", "Al 2.11 10.28 5.32", "Rh 4.21 8.83 5.58", "Al 2.11 7.37 5.85", "Rh 4.21 5.86 6.17", "Al 2.11 4.36 6.48", "Rh 0.00 2.91 6.70", "Al 2.11 1.44 6.94", "Rh 0.00 0.00 7.18", "Al 4.21 10.66 7.42", "Rh 2.11 9.19 7.66", "Al 4.21 7.74 7.87", "Rh 2.11 6.24 8.19", "Al 4.21 4.73 8.51", "Rh 2.11 3.27 8.78", "Al 0.00 1.82 9.04", "Rh 2.11 0.37 9.26", "Al 2.11 11.02 9.53", "Rh 4.21 9.55 9.72", "Al 2.11 8.10 10.00", "Rh 4.21 6.66 10.14", "Al 2.11 5.13 10.54", "Rh 0.00 3.63 10.81", "Rh 0.00 0.73 11.32", "Al 2.11 2.17 11.46", "Al 4.21 11.39 11.69", "Rh 2.11 9.92 11.78", "Al 4.21 8.47 12.08", "Rh 2.11 7.05 12.27", "Al 4.21 5.66 12.29", "Rh 2.11 4.18 12.90", "Al 2.11 11.65 13.59", "Rh 0.00 2.07 13.82", "Rh 4.21 7.16 14.32", "Al 0.00 4.50 14.38", "Al 4.21 9.77 14.48", "Rh 2.11 0.20 14.85", "Al 2.11 2.76 15.05", "Al 2.11 7.95 15.41", "Rh 2.11 5.37 15.49", "Rh 2.11 10.50 15.87", "Al 0.00 0.98 16.12", "Rh 0.00 3.50 16.54", "Al 0.00 6.15 16.68", "Rh 4.21 8.70 16.88", "Al 4.21 11.27 17.14", "Rh 2.11 1.72 17.49", "Al 2.11 4.30 17.74", "Rh 2.11 6.89 17.97", "Al 2.11 9.44 18.17", "Rh 0.00 -0.09 18.50", "Al 0.00 2.45 18.81", "Rh 0.00 5.04 19.04", "Al 0.00 7.62 19.22", "Rh 4.21 10.18 19.48", "Al 2.11 0.65 19.80", "Rh 2.11 3.21 20.08", "Al 2.11 5.79 20.30", "Rh 2.11 8.36 20.53", "Al 2.11 10.93 20.81", "Rh 0.00 1.39 21.13", "Al 0.00 3.95 21.38", "Rh 0.00 6.54 21.57", "Al 0.00 9.13 21.80", "Rh 2.11 -0.44 22.11", "Al 2.11 2.14 22.44", "Rh 2.11 4.69 22.63", "Al 2.11 7.28 22.87", "Rh 2.11 9.85 23.12", "Al 0.00 0.30 23.47", "Rh 0.00 2.87 23.73", "Al 0.00 5.43 23.93", "Rh 0.00 8.07 24.07", "Al 0.00 10.59 24.49", "Rh 2.11 1.08 24.74", "Rh 2.11 6.20 25.11", "Al 2.11 3.62 25.20", "Al 2.11 8.82 25.56", "Rh 2.11 11.38 25.76", "Al 0.00 1.81 26.12", "Al 0.00 7.08 26.22"]}, "run_times": ["search for the boundary's low forms, on the learned potential NEP89 (in LAMMPS) and the learned potential PET-MAD, 2 runs: 784 to 1,245 s each on 16 vCPUs (AMD EPYC, Intel Xeon).", "r²SCAN relaxation of the bulk, in our DFT code (2 atoms): 17 s on 16 vCPUs (AMD EPYC).", "r²SCAN relaxation of one form of the boundary, with single points of it and of the perfect crystal, in our DFT code, 3 runs (96 to 98 atoms): 267 to 351 s each on 16 vCPUs (AMD EPYC).", "r²SCAN relaxation of one form of the boundary, with single points of it and of the perfect crystal, in our DFT code (188 atoms): 413 s on 32 vCPUs (Intel Xeon).", "r²SCAN single points of the bicrystal and the perfect crystal, in our DFT code, 2 runs (96 to 98 atoms): 2,328 to 4,230 s each on 16 vCPUs (AMD EPYC, Intel Xeon).", "search for the weakest cut, on the learned potential PET-MAD (98 atoms): 113 s on 16 vCPUs (AMD EPYC).", "r²SCAN relaxation and single point of the cleaved cell, in our DFT code (98 atoms): 771 s on 32 vCPUs (AMD EPYC).", "PBEsol relaxation of the bulk, in our DFT code (2 atoms): 13 s on 16 vCPUs (AMD EPYC).", "PBEsol single points of the bicrystal and the perfect crystal, in our DFT code (98 atoms): 1,310 s on 16 vCPUs (AMD EPYC).", "PBEsol single point of the cleaved cell, in our DFT code (98 atoms): 307 s on 32 vCPUs (AMD EPYC).", "RPBE relaxation of the bulk, in our DFT code (2 atoms): 14 s on 16 vCPUs (AMD EPYC).", "RPBE single points of the bicrystal and the perfect crystal, in our DFT code (98 atoms): 1,324 s on 16 vCPUs (AMD EPYC).", "RPBE single point of the cleaved cell, in our DFT code (98 atoms): 313 s on 32 vCPUs (Intel Xeon).", "r²SCAN single points of the bicrystal and the perfect crystal, in our DFT code (188 atoms): 1,969 s on 32 vCPUs (AMD EPYC)."]}